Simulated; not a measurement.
{"formula": "Sc13Zr3", "space_group": "Amm2", "property": "plasma frequency and Fermi velocity", "method": {"name": "r²SCAN", "program": "The DFT code and BoltzTraP2 26.3.1", "known_error": "In our tests on 28 metals, its plasma frequencies missed the measured ones by 13% in the median and were mostly too high, most of all in the magnets Fe and FeSn, at 1.7 and 2.6 times the measured."}, "notes": ["BoltzTraP2 interpolated the bands from 1598 irreducible k-points. The sums over the Fermi surface are at 300 K, without spin–orbit coupling. The plasma frequency is Drude's, unscreened. All electrons are taken to have one mean free path λ, which isn't calculated. Correlations that make electrons heavier are left out.", "These are the figures of the magnetic order that is given, and can change much with that order.", "The remaining notes are on the crystal's structure and ground state.", "r²SCAN can give a metal moments that are too large, or that the real one lacks, and can choose the wrong order."], "caution": "The crystal's structure or ground state is in some doubt; see the notes after the results.", "values": {"plasma_frequency_eV": 1.81, "rms_fermi_velocity_1e5_m_per_s": 1.98, "resistivity_times_mean_free_path_1e-16_ohm_m2": 32.4, "lowest_plasma_frequency_eV": 1.56, "highest_plasma_frequency_eV": 2.07, "resistivity_times_mean_free_path_along_best_axis_1e-16_ohm_m2": 25.0, "resistivity_times_mean_free_path_along_worst_axis_1e-16_ohm_m2": 40.7, "spin_polarisation_of_current_percent": 44}, "structure": {"cell": {"a": 6.584, "b": 10.505, "c": 11.369}, "sites": [["Sc", "2a", 0, 0, -0.0004], ["Sc", "2a", 0, 0, 0.4973], ["Sc", "2b", 0.5, 0, 0], ["Sc", "4c", 0.2515, 0, 0.748], ["Sc", "4d", 0, 0.2433, 0.1672], ["Sc", "4e", 0.5, 0.2459, 0.1647], ["Sc", "8f", 0.2526, 0.2431, 0.415], ["Zr", "2b", 0.5, 0, 0.4984], ["Zr", "4c", 0.2522, 0, 0.248]], "relaxed_in": "r²SCAN", "starting_structure": "a guess, made by putting other elements into another crystal's structure, and relaxing or resizing it with learned potentials"}, "ground_state": {"method": "r²SCAN", "program": "dft", "energy_above_hull_meV_per_atom": 7, "magnetic_order": "ferromagnetic"}, "notes_on_the_results": {"notes": ["The plasma frequency is 2.07 eV along a, 1.76 along c and 1.56 along b, with a root mean square of 1.81.", "The resistivity times λ is 25.0 × 10⁻¹⁶ Ω m² along a, 35.5 along c and 40.7 along b, with a harmonic mean of 32.4.", "The mean plasma frequency is 1.53 eV for the majority spin and 0.96 eV for the minority spin, which add in squares. In these sums the two spins have 0.45 and 0.34 states per eV and atom, with root-mean-square velocities of 2.23 and 1.59 × 10⁵ m/s. With one relaxation time, the current's spin polarisation is 44%, in favour of the majority spin.", "The remaining notes are on the crystal's structure and ground state.", "Learned potentials relaxed some other structures of this formula and put them higher, and DFT didn't calculate them, so one may still be lower."]}, "run_times": {"this_property": ["r²SCAN single point with band energies, 12 runs (16 atoms, 256 k-points, spin-polarised): from 61 s (bands at 39 k-points) to 3.4 min (bands at 533 k-points) on 16 vCPUs (AMD EPYC), summing to 29 min.", "BoltzTraP2, band interpolation and Boltzmann transport, 5 runs (16 atoms): from 4 s (27 bands, 39 irreducible k-points) to 19 s (29 bands, 1,598 irreducible k-points) on 4 vCPUs (AMD EPYC), summing to 41 s.", "Together these used 7.8 vCPU-hours."]}}